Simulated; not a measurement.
{"material": "R-3m As(0001) on P-4m2 HgCdTe₂(001) [zincblende (100)]", "family": "metals on semiconductors and insulators", "design": {"substrate": "HgCdTe2", "film": "As", "fit": 1}, "method": "One abrupt interface between two stoichiometric slabs in vacuum, at 0 K, with the film strained to the substrate. Indices are on the axes of each space group's standard setting. Each crystal was relaxed beforehand in r²SCAN+rVV10 in VASP. The learned potential PET-MAD ranked its faces and endings, and with D3 chose the arrangement, and but for magnetic metals and some other magnets set the film's thinning and inner displacements and each slab's far face, which DFT holds as they are. r²SCAN+rVV10 in our DFT code (PAW, 480 eV, dipole correction) relaxed up to 6 Å on each side of the interface, and the same atoms of each slab alone, for up to three pairs of endings. The values are those of the pair with the highest work of separation less the cost of its two cuts, which is the potential's less what the bare slabs gain in DFT. Band edges are those of the unstrained bulk crystals in HSE06, plus any spin–orbit shift from r²SCAN in VASP, lined up by the atoms' potentials in each slab's middle, and followed to the interface along any field there.", "check_against_measurements": {"summary": "The barriers were compared with published measurements on 249 pairs, whatever face was measured and with a pair's two barriers related by its measured gap, and were 0.45 eV off for electrons and 0.53 for holes (root mean square), with the largest misses on wide gaps. Their differences between two substrates under one metal beat predicting none, though for electrons only narrowly without the gaps of over 5 eV, but those between two metals on one substrate didn't: they were 0.44 eV off against 0.38, though 70% of those measured at 0.2 eV or more had the right sign. The works were compared with those of 62 pairs, mostly from liquid drops on ceramics or glass and then raised by 28% (the median by which the solid metals' calculated surface energies exceed their liquids' measured surface tensions), and were 0.76 J/m² too high on average, most of all on nitrides, SiC and diamond, and their differences were worse than predicting none (1.04 against 0.54 J/m²). The dipole is unchecked. Where two metals' barriers were calculated to differ by 0.65 eV or more, the measured difference was typically a third of that, so a ranking of metals is the calculation's, and may not hold in real contacts. The 25 electron barriers that were calculated at 0.6 eV or less, with 1.5 eV or more for holes, were 0.5 eV too low on average. About a fifth of the library was added after this comparison: most of its magnets, ordered alloys and semimetals, every crystal of over 24 atoms, and those with Pr, Nd or a noble gas. Eleven electron barriers with those metals, seven of them Cr's, were then 0.77 eV off, or 0.43 without Cr on BN, which was 2.2 eV too low. Three more were stopped unfinished.", "properties": {"electron barrier": {"bar": "missed, with an error in a change of substrate of 0.63 eV, against a bar of 0.40 and 1.31 for predicting no change", "least_change_taken_as_resolved": "0.65 eV"}, "hole barrier": {"bar": "missed, with an error in a change of substrate of 0.80 eV, against a bar of 0.40 and 1.71 for predicting no change", "least_change_taken_as_resolved": "0.8 eV"}}, "failed": {"a barrier's change between two metals on one substrate": "an error of 0.44 eV, against a bar of 0.40 and 0.38 for predicting no change", "work of separation": "an error in a change of 1.04 J/m², against a bar of 0.45 and 0.54 for predicting no change"}}, "warnings": ["Spin–orbit coupling may close or invert HgCdTe₂'s gap, which these edges don't allow for, so they may be out by a few tenths of an eV.", "Under this face, HgCdTe₂'s ordered cell has planes with unlike shares of Hg and Cd, where a random alloy's are alike. So its bare levels and the values belong to this ordering and ending, and needn't be the alloy's.", "HgCdTe₂ is a small ordered cell, which stands for a crystal whose mixed atoms are usually disordered. Its gap and band edges may differ from a random one's by a few tenths of an eV.", "Nothing tests how far the two crystals would react in time, or whether this interface could be grown. Other faces, endings or oxygen contents can give very different values."], "caution": "Some of these results are doubtful; see the notes after them.", "substrate": {"formula": "HgCdTe2", "space_group": "P-4m2", "lattice_lengths_A": [4.609, 4.609, 6.555], "face": "(001)", "cells_in_the_ending": 2, "outer_planes_before_relaxing": "Hg, Te₂ at 1.6 Å", "on_the_relaxed_bare_face": "each element's outermost atom lies at a depth of 0.0 Å for Hg, 0.1 Å for Te and 1.8 Å for Cd", "hse06_gap_eV": 0.43, "r2scan_rvv10_gap_without_spin_orbit_coupling_eV": 0.29, "spin_orbit_coupling_included": true, "bare_ionisation_energy_eV": 5.08, "bare_electron_affinity_eV": 4.64}, "film": {"formula": "As", "space_group": "R-3m", "lattice_lengths_A": [3.765, 3.765, 10.711], "face": "(0001)", "cells_in_the_ending": 1, "outer_planes_before_relaxing": "As, As at 1.3 Å", "note": "The lattice lengths are the unstrained crystal's, and the bare levels the strained film's.", "bare_work_function_eV": 4.68}, "fit": "10 cells of As(0001) on 6 of HgCdTe₂(001), with [10-10] along [110], in 127.5 Å² and 176 atoms; the film is strained by +3.9% and −0.1% in the plane and −4.0% along its normal", "values": {"electron_barrier_eV": -0.01, "hole_barrier_eV": 0.44, "work_of_separation_J_per_m2": 0.28, "shortest_distance_across_A": 3.07, "interface_dipole_eV": 0.04}, "standard_errors": {"electron_barrier_eV": 0.2, "hole_barrier_eV": 0.2, "interface_dipole_eV": 0.2}, "definitions": {"electron_barrier_eV": "The substrate's conduction edge less the Fermi level.", "hole_barrier_eV": "The Fermi level less the substrate's valence edge.", "work_of_separation_J_per_m2": "The energy to part the interface into two relaxed slabs, with the film still strained.", "shortest_distance_across_A": "The shortest distance between an atom of the substrate and one of the film.", "interface_dipole_eV": "How far joining raises the film's levels against the substrate's, from where a common vacuum level puts them.", "standard_errors": "Rough allowances for tied endings, a field in a slab, charge in r²SCAN's bands or a semimetal's gap on the k-mesh. They aren't statistical, and leave out the method's own error."}, "search": ["the learned potential PET-MAD, with D3's dispersion, relaxed 32 placings, and has a work of separation of 0.28 J/m² for this one", "HgCdTe₂(001) is made neutral by a partly filled outer plane, and ends, before relaxing and in 2 cells of its face, in Hg, Te₂ at 1.6 Å", "As ends, before relaxing and in one cell of its face, in As, As at 1.3 Å", "HgCdTe₂'s indices are on its ordered cell's axes, and its (001) is the (100) face of its parent zincblende"], "other_endings": [], "bonding": "shortest distance across 3.07 Å (As–Hg, the film's atom first); contacts within 1.17 times their covalent radii and 0.7 Å of both atoms' shortest: none", "structure": {"cell_A": [[4.609, 4.609, 0.0], [-13.827, 13.827, 0.0], [0.0, 0.0, 51.2]], "symbols": "Hg Te Te Cd Cd Te Te Hg Hg Te Te Cd Cd Te Te Hg Hg Te Te Cd Cd Te Te Hg Hg Te Te Cd Cd Te Te Hg Hg Te Te Cd Cd Te Te Hg Hg Te Te Cd Cd Te Te Hg Hg Te Te Cd Cd Te Te Hg Hg Te Te Cd Cd Te Te Hg Hg Te Te Cd Cd Te Te Hg Hg Te Te Cd Cd Te Te Hg Hg Te Te Cd Cd Te Te Hg Hg Te Te Cd Cd Te Te Hg As As As As As As As As As As As As As As As As As As As As As As As As As As As As As As As As As As As As As As As As As As As As As As As As As As As As As As As As As As As As As As As As As As As As As As As As As As As As As As As As", "substrate_atoms": 96, "positions_from_the_learned_potential_A": [[0.0, 0.0, 6.53], [0.0, 6.58, 6.64], [-0.0, 2.63, 6.65], [-11.52, 16.12, 8.34], [2.3, 6.9, 8.34], [2.32, 4.6, 9.97], [-2.32, 4.6, 9.97], [0.0, 0.0, 11.62], [-0.0, 4.61, 11.62], [-0.0, 6.91, 13.27], [-0.0, 2.3, 13.27], [2.3, 2.3, 14.9], [2.3, 6.91, 14.9], [2.3, 4.61, 16.53], [-2.3, 4.61, 16.53], [0.0, 0.0, 18.18], [-0.0, 4.61, 18.18], [-0.0, 6.91, 19.82], [-0.0, 2.3, 19.82], [2.3, 2.3, 21.45], [2.3, 6.91, 21.45], [2.3, 4.61, 23.09], [-2.3, 4.61, 23.09], [0.0, 0.0, 24.73], [-0.0, 4.61, 24.73], [-0.02, 6.89, 26.38], [0.01, 2.32, 26.38], [-11.5, 16.15, 28.0], [2.3, 6.91, 27.98], [2.63, 4.63, 29.7], [-2.65, 4.57, 29.71], [-0.01, 4.6, 29.9], [-4.61, 4.61, 6.53], [-4.61, 11.19, 6.64], [-4.61, 7.24, 6.65], [-2.3, 6.91, 8.34], [-2.31, 11.51, 8.34], [-2.29, 9.21, 9.97], [-6.93, 9.21, 9.97], [-4.61, 4.61, 11.62], [-4.61, 9.22, 11.62], [-4.61, 11.52, 13.27], [-4.61, 6.91, 13.27], [-2.3, 6.91, 14.9], [-2.3, 11.52, 14.9], [-2.3, 9.22, 16.53], [-6.91, 9.22, 16.53], [-4.61, 4.61, 18.18], [-4.61, 9.22, 18.18], [-4.61, 11.52, 19.82], [-4.61, 6.91, 19.82], [-2.3, 6.91, 21.45], [-2.3, 11.52, 21.45], [-2.3, 9.22, 23.09], [-6.91, 9.22, 23.09], [-4.61, 4.61, 24.73], [-4.61, 9.22, 24.73], [-4.6, 11.51, 26.37], [-4.61, 6.93, 26.38], [-2.32, 6.89, 28.02], [-6.91, 6.93, 28.01], [-1.95, 9.22, 29.67], [-7.22, 9.24, 29.69], [-4.59, 9.19, 29.98], [-9.22, 9.22, 6.53], [-9.22, 15.8, 6.64], [-9.22, 11.85, 6.65], [-6.91, 11.51, 8.34], [-6.92, 16.12, 8.34], [-6.9, 13.82, 9.97], [-11.53, 13.82, 9.97], [-9.22, 9.22, 11.62], [-9.22, 13.83, 11.62], [-9.22, 16.13, 13.27], [-9.22, 11.52, 13.27], [-6.91, 11.52, 14.9], [-11.52, 11.52, 14.9], [-6.91, 13.83, 16.53], [-11.52, 13.83, 16.53], [-9.22, 9.22, 18.18], [-9.22, 13.83, 18.18], [-9.22, 16.13, 19.82], [-9.22, 11.52, 19.82], [-6.91, 11.52, 21.45], [-11.52, 11.52, 21.45], [-6.91, 13.83, 23.09], [-11.52, 13.83, 23.09], [-9.22, 9.22, 24.73], [-9.22, 13.83, 24.73], [-9.2, 16.12, 26.38], [-9.23, 11.53, 26.37], [-6.91, 11.52, 27.97], [-6.9, 16.11, 28.02], [-6.58, 13.78, 29.69], [-11.85, 13.84, 29.66], [-9.22, 13.81, 29.99], [0.37, 7.52, 44.67], [-2.1, 2.29, 43.4], [0.02, 1.64, 41.2], [0.31, 7.47, 39.95], [-2.14, 2.25, 37.77], [-0.0, 1.62, 36.52], [0.3, 7.44, 34.29], [-2.19, 2.19, 32.99], [-2.4, 10.29, 44.67], [-4.86, 5.06, 43.4], [-2.75, 4.4, 41.2], [-2.45, 10.23, 39.95], [-4.91, 5.01, 37.77], [-2.77, 4.39, 36.52], [-2.48, 10.19, 34.27], [-4.94, 4.97, 32.99], [-3.32, 6.6, 44.67], [-1.18, 5.98, 43.4], [0.94, 5.32, 41.2], [-3.37, 6.54, 39.95], [-1.22, 5.93, 37.77], [0.92, 5.31, 36.51], [-3.39, 6.49, 34.28], [-1.22, 5.91, 33.01], [-5.16, 13.05, 44.67], [-7.63, 7.82, 43.4], [-5.51, 7.17, 41.2], [-5.22, 13.0, 39.95], [-7.67, 7.78, 37.77], [-5.53, 7.15, 36.52], [-5.25, 12.96, 34.26], [-3.12, 12.3, 32.99], [-6.08, 9.37, 44.67], [-3.94, 8.74, 43.4], [-1.83, 8.09, 41.2], [-6.14, 9.31, 39.95], [-3.98, 8.7, 37.77], [-1.84, 8.07, 36.52], [-6.21, 9.27, 34.27], [-4.07, 8.64, 33.04], [-7.93, 15.82, 44.67], [-10.4, 10.59, 43.4], [-8.28, 9.93, 41.2], [-7.98, 15.76, 39.95], [-10.44, 10.54, 37.77], [-8.3, 9.92, 36.52], [-8.0, 15.74, 34.32], [-10.46, 10.53, 33.02], [-8.85, 12.13, 44.67], [-6.71, 11.51, 43.4], [-4.59, 10.85, 41.2], [-8.9, 12.07, 39.95], [-6.75, 11.46, 37.77], [-4.61, 10.84, 36.52], [-8.91, 12.04, 34.32], [-6.81, 11.42, 33.0], [3.14, 4.76, 44.67], [-13.16, 13.35, 43.4], [-11.04, 12.7, 41.2], [3.08, 4.7, 39.95], [-13.2, 13.31, 37.77], [-11.06, 12.68, 36.52], [3.02, 4.66, 34.27], [-8.67, 17.84, 33.0], [-11.61, 14.9, 44.67], [-9.47, 14.27, 43.4], [-7.36, 13.62, 41.2], [-11.67, 14.84, 39.95], [-9.51, 14.23, 37.77], [-7.37, 13.6, 36.51], [-11.74, 14.79, 34.27], [-9.54, 14.18, 33.08], [-0.55, 3.84, 44.67], [1.59, 3.21, 43.4], [-10.12, 16.39, 41.2], [-0.61, 3.78, 39.95], [1.55, 3.17, 37.77], [-10.14, 16.37, 36.52], [-0.65, 3.74, 34.28], [1.47, 3.1, 33.0]], "relaxed_positions_A": [[0.0, 0.0, 6.53], [0.0, 6.58, 6.64], [-0.0, 2.63, 6.65], [-11.52, 16.12, 8.34], [2.3, 6.9, 8.34], [2.32, 4.6, 9.97], [-2.32, 4.6, 9.97], [0.0, 0.0, 11.62], [0.0, 4.61, 11.62], [0.0, 6.91, 13.27], [0.0, 2.3, 13.27], [2.3, 2.3, 14.9], [2.3, 6.91, 14.9], [2.3, 4.61, 16.53], [-2.3, 4.61, 16.53], [0.0, 0.0, 18.18], [0.0, 4.61, 18.18], [0.0, 6.91, 19.82], [0.0, 2.3, 19.82], [2.3, 2.3, 21.45], [2.3, 6.91, 21.45], [2.3, 4.61, 23.09], [-2.3, 4.61, 23.09], [0.0, 0.0, 24.73], [0.0, 4.61, 24.73], [-0.02, 6.89, 26.37], [0.01, 2.32, 26.37], [-11.5, 16.14, 27.99], [2.3, 6.91, 27.98], [2.64, 4.62, 29.68], [-2.64, 4.57, 29.71], [0.0, 4.6, 29.92], [-4.61, 4.61, 6.53], [-4.61, 11.19, 6.64], [-4.61, 7.24, 6.65], [-2.3, 6.91, 8.34], [-2.31, 11.51, 8.34], [-2.29, 9.21, 9.97], [-6.93, 9.21, 9.97], [-4.61, 4.61, 11.62], [-4.61, 9.22, 11.62], [-4.61, 11.52, 13.27], [-4.61, 6.91, 13.27], [-2.3, 6.91, 14.9], [-2.3, 11.52, 14.9], [-2.3, 9.22, 16.53], [-6.91, 9.22, 16.53], [-4.61, 4.61, 18.18], [-4.61, 9.22, 18.18], [-4.61, 11.52, 19.82], [-4.61, 6.91, 19.82], [-2.3, 6.91, 21.45], [-2.3, 11.52, 21.45], [-2.3, 9.22, 23.09], [-6.91, 9.22, 23.09], [-4.61, 4.61, 24.73], [-4.61, 9.22, 24.73], [-4.6, 11.51, 26.36], [-4.61, 6.93, 26.36], [-2.32, 6.89, 28.02], [-6.91, 6.93, 28.01], [-1.96, 9.22, 29.65], [-7.23, 9.24, 29.68], [-4.59, 9.2, 30.03], [-9.22, 9.22, 6.53], [-9.22, 15.8, 6.64], [-9.22, 11.85, 6.65], [-6.91, 11.51, 8.34], [-6.92, 16.12, 8.34], [-6.9, 13.82, 9.97], [-11.53, 13.82, 9.97], [-9.22, 9.22, 11.62], [-9.22, 13.83, 11.62], [-9.22, 16.13, 13.27], [-9.22, 11.52, 13.27], [-6.91, 11.52, 14.9], [-11.52, 11.52, 14.9], [-6.91, 13.83, 16.53], [-11.52, 13.83, 16.53], [-9.22, 9.22, 18.18], [-9.22, 13.83, 18.18], [-9.22, 16.13, 19.82], [-9.22, 11.52, 19.82], [-6.91, 11.52, 21.45], [-11.52, 11.52, 21.45], [-6.91, 13.83, 23.09], [-11.52, 13.83, 23.09], [-9.22, 9.22, 24.73], [-9.22, 13.83, 24.73], [-9.2, 16.12, 26.36], [-9.23, 11.53, 26.36], [-6.92, 11.51, 27.98], [-6.91, 16.11, 28.02], [-6.6, 13.79, 29.68], [-11.86, 13.84, 29.64], [-9.23, 13.83, 30.04], [0.38, 7.53, 44.65], [-2.09, 2.3, 43.39], [0.03, 1.65, 41.18], [0.33, 7.48, 39.94], [-2.13, 2.26, 37.76], [0.01, 1.63, 36.51], [0.3, 7.44, 34.3], [-2.2, 2.19, 32.99], [-2.38, 10.3, 44.65], [-4.85, 5.07, 43.39], [-2.74, 4.41, 41.18], [-2.44, 10.24, 39.94], [-4.89, 5.02, 37.76], [-2.76, 4.4, 36.51], [-2.48, 10.19, 34.29], [-4.95, 4.95, 33.0], [-3.31, 6.61, 44.65], [-1.17, 5.99, 43.39], [0.95, 5.34, 41.18], [-3.36, 6.56, 39.94], [-1.21, 5.95, 37.76], [0.93, 5.32, 36.51], [-3.4, 6.49, 34.29], [-1.24, 5.9, 33.02], [-5.15, 13.07, 44.65], [-7.62, 7.83, 43.39], [-5.5, 7.18, 41.18], [-5.2, 13.01, 39.94], [-7.66, 7.79, 37.76], [-5.52, 7.16, 36.51], [-5.26, 12.96, 34.26], [-3.12, 12.31, 32.99], [-6.07, 9.38, 44.65], [-3.93, 8.75, 43.39], [-1.81, 8.1, 41.18], [-6.13, 9.32, 39.94], [-3.97, 8.71, 37.76], [-1.83, 8.08, 36.51], [-6.22, 9.27, 34.28], [-4.07, 8.64, 33.06], [-7.91, 15.83, 44.65], [-10.38, 10.6, 43.39], [-8.27, 9.95, 41.18], [-7.97, 15.77, 39.94], [-10.42, 10.55, 37.76], [-8.29, 9.93, 36.51], [-8.0, 15.74, 34.31], [-10.47, 10.52, 33.02], [-8.84, 12.14, 44.65], [-6.7, 11.52, 43.39], [-4.58, 10.87, 41.18], [-8.89, 12.09, 39.94], [-6.74, 11.48, 37.76], [-4.6, 10.85, 36.51], [-8.91, 12.03, 34.31], [-6.8, 11.41, 32.99], [3.15, 4.77, 44.65], [-13.15, 13.36, 43.39], [-11.03, 12.71, 41.18], [3.09, 4.71, 39.94], [-13.19, 13.32, 37.76], [-11.05, 12.69, 36.52], [3.01, 4.66, 34.28], [-8.68, 17.85, 33.0], [-11.6, 14.91, 44.65], [-9.46, 14.29, 43.39], [-7.34, 13.63, 41.18], [-11.66, 14.85, 39.94], [-9.5, 14.24, 37.76], [-7.36, 13.62, 36.51], [-11.74, 14.79, 34.28], [-9.55, 14.18, 33.08], [-0.54, 3.85, 44.65], [1.6, 3.22, 43.39], [-10.11, 16.4, 41.18], [-0.6, 3.79, 39.94], [1.56, 3.18, 37.76], [-10.13, 16.38, 36.51], [-0.65, 3.74, 34.27], [1.47, 3.1, 33.0]], "largest_force_eV_per_A": 0.024}, "notes_on_the_results": {"known_limit": "Against measurements of liquid metals on crystals with a gap, this method's works of separation did worse than predicting no change. They are those of ideal, clean faces, and can be many times the measured ones, above all on diamond, SiC and nitrides. ", "warnings": ["HgCdTe₂'s bare levels, and so the dipole, are those of its partly filled plane, and may be far from a real surface's. So may the line-up, where the crystals hardly bond.", "The Fermi level has reached r²SCAN's own conduction band, whose carriers hold it back, so the barriers are less sure. The edges are read just behind the relaxed atoms.", "A negative barrier's size isn't reliable, since the edges were corrected after the charge had settled, and the k-mesh misses the band's extremum. It means that there is little or no barrier, and that the other is about the gap.", "As has few states at its Fermi level, which its faces, strain or doping can therefore move, and it's calculated without spin–orbit coupling.", "The joined cell has rearranged, moving an atom of Hg in HgCdTe₂ by 1.4 Å, and another search could end elsewhere.", "Alone, the slab of HgCdTe₂ has rearranged, moving an atom of Hg by 1.5 Å, much as in the joined cell. Its bare levels are that slab's, and the work is measured against it."]}, "run_times": ["structure search with the learned potential PET-MAD and D3 (176 atoms): 271 s on 16 vCPUs (Intel Xeon).", "r²SCAN+rVV10 potentials and edges of a bulk crystal in our DFT code (4 atoms): 4 s on 16 vCPUs (AMD EPYC).", "HSE06 band edges of a bulk crystal in our DFT code (4 atoms): 8 s on 16 vCPUs (AMD EPYC).", "r²SCAN+rVV10 relaxation of a slab in our DFT code, 3 runs (80 to 176 atoms): 51 to 1,011 s each on 16 vCPUs (Intel Xeon).", "r²SCAN+rVV10 single point of a slab in our DFT code (176 atoms): 265 s on 60 vCPUs (Intel Xeon).", "r²SCAN+rVV10 single point of a slab in our DFT code, 2 runs (80 to 96 atoms): 96 to 511 s each on 16 vCPUs (AMD EPYC, Intel Xeon)."]}